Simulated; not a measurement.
{"formula": "SrLaO2At", "space_group": "P2_1/m", "property": "band gap", "method": {"name": "HSE06, without phonons or spin–orbit coupling, but for the values that name the coupling", "program": "dft", "known_error": "We have no test against measurement on compounds of Po or At, and in our tests on 56 of Tl, Pb or Bi, HSE06 without spin–orbit coupling missed the measured gap by 0.5 eV on average, and was usually too wide."}, "notes": ["The change that spin–orbit coupling makes to the gap is from HSE06 made self-consistent with it.", "In our tests on 16 gaps under 4 eV, HSE06 with the coupling was 0.2 eV narrower than measured on average, and it can be 1 eV narrower in an ionic crystal.", "The remaining notes are on the crystal's structure and ground state.", "Nearly all the compounds of At from which the hull is built are copies of like elements' compounds, so a missing competing phase is likelier than usual.", "Spin–orbit coupling, left out unless a result names it, is strong in At. In our r²SCAN tests it raised four astatides' formation energies by 0.2 eV per At atom, lowered KAtF₄'s by as much, and narrowed the astatides' gaps by up to 0.9 eV."], "structure": {"cell": {"a": 7.493, "b": 4.369, "c": 8.384, "beta": 105.73}, "sites": [["Sr", "2e", 0.1476, 0.25, 0.4156], ["La", "2e", 0.1441, 0.25, 0.904], ["O", "2e", 0.9817, 0.25, 0.1083], ["O", "2e", 0.9955, 0.25, 0.6378], ["At", "2e", 0.5442, 0.25, 0.2606]], "relaxed_in": "r²SCAN+rVV10", "starting_structure": "a guess, made by putting other elements into another crystal's structure, with its cell estimated from like compounds, by learned potentials and a fit to DFT's volumes"}, "values": {"band_gap_eV": 4.07, "gap_type": "direct", "valence_top_at": "Γ", "conduction_bottom_at": "Γ", "least_direct_gap_eV": 4.07, "band_gap_with_spin_orbit_eV": 3.32, "least_direct_gap_with_spin_orbit_eV": 3.32}, "ground_state": {"method": "r²SCAN+rVV10", "program": "dft", "energy_above_hull_meV_per_atom": 0, "band_gap_eV": 3.62, "band_gap_with_spin_orbit_eV": 2.98, "magnetic_order": "none"}, "run_times": {"this_property": ["HSE06 single point with band energies (10 atoms, 30 k-points, bands at 7 k-points): 32 s on 16 vCPUs (Intel Xeon).", "HSE06 single point (10 atoms, 18 k-points): 18 s on 16 vCPUs (Intel Xeon).", "HSE06+SOC single point (10 atoms, 18 k-points): 4.5 min on 16 vCPUs (Intel Xeon).", "Together these used 86 vCPU-minutes."]}}